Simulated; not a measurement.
{"material": "R-3m YOF(0001) on I4₁/amd TiO₂(101)", "family": "junctions of semiconductors and insulators", "design": {"substrate": "TiO2 I4_1/amd", "film": "YOF", "fit": 1}, "method": "One abrupt interface between two stoichiometric slabs in vacuum, at 0 K, with the film strained to the substrate. Indices are on the axes of each space group's standard setting. Each crystal was relaxed beforehand in r²SCAN+rVV10 in VASP. The learned potential PET-MAD ranked its faces and endings, and with D3 chose the arrangement, and but for magnetic metals and some other magnets set the film's thinning and inner displacements and each slab's far face, which DFT holds as they are. r²SCAN+rVV10 in our DFT code (PAW, 480 eV, dipole correction) relaxed up to 6 Å on each side of the interface, and the same atoms of each slab alone, for up to three pairs of endings. The values are those of the pair with the highest work of separation less the cost of its two cuts, which is the potential's less what the bare slabs gain in DFT. Band edges are those of the unstrained bulk crystals in HSE06, plus any spin–orbit shift from r²SCAN in VASP, lined up by the atoms' potentials in each slab's middle, and followed to the interface along any field there.", "check_against_measurements": {"summary": "The valence offsets were compared with published measurements on 103 pairs, whatever face was measured, and the conduction offsets on 40, many of them derived from measured gaps. They were 0.91 and 0.93 eV off (root mean square). Half of the valence offsets were within 0.38 eV, but 19 missed by over 1 eV, and the worst by 3.9 eV. Sorted afterwards, those with a face that is said to be made neutral by a partly filled plane, or with a warning of a field, did no better than predicting no change, and those with a gap of over 6 eV were about 1.2 eV off. The work and the dipole are unchecked. About a fifth of the library was added after this comparison: most of its magnets, ordered alloys and semimetals, every crystal of over 24 atoms, and those with Pr, Nd or a noble gas.", "properties": {"valence offset": {"bar": "missed, with a mean error in a change of 0.92 eV, against a bar of 0.35 and 1.76 for predicting no change", "least_change_taken_as_resolved": "0.95 eV"}, "conduction offset": {"bar": "missed, with a mean error in a change of 0.70 eV, against a bar of 0.35 and 1.42 for predicting no change", "least_change_taken_as_resolved": "0.95 eV"}}}, "known_limit": "Our DFT code often warns that a k-mesh, which is shifted off Γ, lacks the crystal's symmetry. For 107 bulk crystals with that warning, the HSE06 gaps were within 0.1 eV of VASP's. Its effect on the slabs is untested.", "warnings": ["Nothing tests how far the two crystals would react in time, or whether this interface could be grown. Other faces, endings or oxygen contents can give very different values."], "substrate": {"formula": "TiO2", "space_group": "I4_1/amd", "lattice_lengths_A": [3.785, 3.785, 9.516], "face": "(101)", "cells_in_the_ending": 1, "outer_planes_before_relaxing": "O, TiO at 0.8 Å, TiO at 1.5 Å, O at 2.3 Å", "on_the_relaxed_bare_face": "each element's outermost atom lies at a depth of 0.0 Å for O and 0.8 Å for Ti", "hse06_gap_eV": 3.59, "r2scan_rvv10_gap_without_spin_orbit_coupling_eV": 2.48, "spin_orbit_coupling_included": false, "bare_ionisation_energy_eV": 8.53, "bare_electron_affinity_eV": 4.94}, "film": {"formula": "YOF", "space_group": "R-3m", "lattice_lengths_A": [3.786, 3.786, 18.832], "face": "(0001)", "cells_in_the_ending": 1, "outer_planes_before_relaxing": "F, Y at 1.0 Å, O at 1.6 Å", "on_the_relaxed_bare_face": "each element's outermost atom lies at a depth of 0.0 Å for F, 1.0 Å for Y and 1.6 Å for O", "note": "The lattice lengths are the unstrained crystal's, and the bare levels the strained film's.", "hse06_gap_eV": 6.66, "r2scan_rvv10_gap_without_spin_orbit_coupling_eV": 5.47, "spin_orbit_coupling_included": true, "bare_ionisation_energy_eV": 7.46, "bare_electron_affinity_eV": 0.81}, "fit": "6 cells of YOF(0001) on 4 of TiO₂(101), with [1-210] along [010], in 77.5 Å² and 252 atoms; the film is strained by +4.1% and +0.0% in the plane and −1.7% along its normal", "values": {"valence_offset_eV": 0.13, "conduction_offset_eV": 3.2, "work_of_separation_J_per_m2": 0.63, "shortest_distance_across_A": 2.02, "interface_dipole_eV": -0.94, "alignment": "between types I and II, as the two valence edges are nearly level"}, "standard_errors": {}, "definitions": {"valence_offset_eV": "The film's valence edge less the substrate's.", "conduction_offset_eV": "The film's conduction edge less the substrate's.", "work_of_separation_J_per_m2": "The energy to part the interface into two relaxed slabs, with the film still strained.", "shortest_distance_across_A": "The shortest distance between an atom of the substrate and one of the film.", "interface_dipole_eV": "How far joining raises the film's levels against the substrate's, from where a common vacuum level puts them."}, "search": ["the learned potential PET-MAD, with D3's dispersion, relaxed 32 placings, and has a work of separation of 0.68 J/m² for this one", "TiO₂ ends, before relaxing and in one cell of its face, in O, TiO at 0.8 Å, TiO at 1.5 Å, O at 2.3 Å", "YOF ends, before relaxing and in one cell of its face, in F, Y at 1.0 Å, O at 1.6 Å"], "other_endings": [], "bonding": "shortest distance across 2.02 Å (F–Ti, the film's atom first); contacts within 1.17 times their covalent radii and 0.7 Å of both atoms' shortest: F–Ti 5.2 per nm² at 2.02–2.21 Å, Y–O 5.2 per nm² at 2.55–2.59 Å", "structure": {"cell_A": [[3.785, 0.0, 0.0], [0.0, 20.483, 0.0], [0.0, 0.0, 51.84]], "symbols": "O Ti O O Ti O O Ti O O Ti O O Ti O O Ti O O Ti O O Ti O O Ti O O Ti O O Ti O O Ti O O Ti O O Ti O O Ti O O Ti O O Ti O O Ti O O Ti O O Ti O O Ti O O Ti O O Ti O O Ti O O Ti O O Ti O O Ti O O Ti O O Ti O O Ti O O Ti O O Ti O O Ti O O Ti O O Ti O O Ti O O Ti O O Ti O O Ti O O Ti O O Ti O O Ti O O Ti O O Ti O O Ti O O Ti O O Ti O O Ti O F Y O O Y F F Y O O Y F F Y O O Y F F Y O O Y F F Y O O Y F F Y O O Y F F Y O O Y F F Y O O Y F F Y O O Y F F Y O O Y F F Y O O Y F F Y O O Y F F Y O O Y F F Y O O Y F F Y O O Y F F Y O O Y F F Y O O Y F F Y O O Y F", "substrate_atoms": 144, "positions_from_the_learned_potential_A": [[3.78, 0.95, 6.65], [3.78, 2.56, 7.5], [1.89, 3.06, 7.28], [3.78, 4.52, 8.05], [1.88, 4.89, 8.07], [3.78, 1.63, 9.01], [1.89, 4.5, 10.11], [0.0, 1.14, 10.91], [1.89, 1.54, 11.03], [3.79, 3.02, 11.59], [1.89, 3.39, 11.73], [3.79, 0.11, 12.47], [1.89, 3.05, 13.64], [1.89, 4.9, 14.37], [1.89, 0.14, 14.52], [3.79, 1.62, 15.11], [1.89, 1.99, 15.25], [1.89, 3.83, 15.99], [1.89, 1.65, 17.16], [1.89, 3.5, 17.89], [3.79, 3.86, 18.04], [3.79, 0.22, 18.62], [1.89, 0.59, 18.77], [1.89, 2.43, 19.5], [1.89, 0.25, 20.67], [1.89, 2.1, 21.41], [0.03, 2.46, 21.54], [1.94, 3.94, 22.12], [0.04, 4.33, 22.25], [1.93, 1.0, 23.04], [0.15, 3.93, 24.16], [1.88, 0.63, 25.01], [0.09, 1.07, 25.11], [2.07, 2.52, 25.71], [0.18, 3.02, 25.74], [0.24, 4.77, 26.51], [1.89, 6.07, 6.65], [1.89, 7.68, 7.5], [3.78, 8.18, 7.28], [1.89, 9.64, 8.05], [3.78, 10.01, 8.07], [1.89, 6.75, 9.01], [3.78, 9.62, 10.11], [1.9, 6.26, 10.91], [0.0, 6.66, 11.03], [1.89, 8.14, 11.59], [3.79, 8.51, 11.73], [1.89, 5.23, 12.47], [3.79, 8.17, 13.64], [3.79, 10.02, 14.37], [3.79, 5.26, 14.52], [1.89, 6.74, 15.11], [3.79, 7.11, 15.25], [3.79, 8.95, 15.99], [3.79, 6.77, 17.16], [3.79, 8.62, 17.89], [1.89, 8.99, 18.04], [1.89, 5.34, 18.62], [3.79, 5.71, 18.77], [3.79, 7.55, 19.5], [3.79, 5.38, 20.67], [3.79, 7.22, 21.41], [1.91, 7.59, 21.53], [0.01, 9.06, 22.12], [1.9, 9.45, 22.25], [0.1, 6.13, 22.98], [1.95, 9.03, 24.14], [0.24, 5.81, 24.95], [2.1, 6.16, 24.95], [0.23, 7.61, 25.72], [2.12, 8.04, 25.68], [2.16, 9.67, 26.49], [3.78, 11.19, 6.65], [3.78, 12.8, 7.5], [1.89, 13.3, 7.28], [3.78, 14.76, 8.05], [1.88, 15.13, 8.07], [3.78, 11.87, 9.01], [1.89, 14.74, 10.11], [0.0, 11.38, 10.91], [1.89, 11.78, 11.03], [3.79, 13.26, 11.59], [1.89, 13.63, 11.73], [3.79, 10.35, 12.47], [1.89, 13.29, 13.64], [1.89, 15.14, 14.37], [1.89, 10.38, 14.52], [3.79, 11.86, 15.11], [1.89, 12.23, 15.25], [1.89, 14.07, 15.99], [1.89, 11.9, 17.16], [1.89, 13.74, 17.89], [3.79, 14.11, 18.04], [3.79, 10.46, 18.62], [1.89, 10.83, 18.77], [1.89, 12.67, 19.5], [1.89, 10.5, 20.67], [1.89, 12.34, 21.41], [3.76, 12.7, 21.54], [1.85, 14.18, 22.12], [3.75, 14.57, 22.25], [1.86, 11.24, 23.04], [3.63, 14.18, 24.16], [1.9, 10.87, 25.01], [3.7, 11.31, 25.11], [1.72, 12.76, 25.7], [3.61, 13.26, 25.74], [3.55, 15.01, 26.51], [1.89, 16.31, 6.65], [1.89, 17.92, 7.5], [3.78, 18.42, 7.28], [1.89, 19.88, 8.05], [3.78, 20.26, 8.07], [1.89, 16.99, 9.01], [3.78, 19.86, 10.11], [1.9, 16.5, 10.91], [0.0, 16.9, 11.03], [1.89, 18.38, 11.59], [3.79, 18.75, 11.73], [1.89, 15.47, 12.47], [3.79, 18.42, 13.64], [3.79, 20.26, 14.37], [3.79, 15.51, 14.52], [1.89, 16.98, 15.11], [3.79, 17.35, 15.25], [3.79, 19.19, 15.99], [3.79, 17.02, 17.16], [3.79, 18.86, 17.89], [1.89, 19.23, 18.04], [1.89, 15.58, 18.62], [3.79, 15.95, 18.77], [3.79, 17.79, 19.5], [3.79, 15.62, 20.67], [3.79, 17.46, 21.41], [1.87, 17.83, 21.53], [3.77, 19.3, 22.12], [1.89, 19.69, 22.25], [3.68, 16.37, 22.98], [1.83, 19.28, 24.14], [3.56, 16.05, 24.95], [1.69, 16.4, 24.96], [3.56, 17.85, 25.72], [1.67, 18.28, 25.68], [1.62, 19.91, 26.5], [2.84, 16.04, 45.19], [0.95, 17.11, 44.16], [0.95, 14.87, 43.62], [0.94, 17.1, 41.94], [2.84, 18.26, 41.4], [2.84, 15.95, 40.37], [2.84, 18.22, 39.01], [2.84, 15.94, 38.0], [0.94, 17.1, 37.47], [2.84, 15.94, 35.75], [0.94, 17.09, 35.22], [0.94, 14.81, 34.2], [1.03, 17.0, 32.78], [2.97, 18.13, 31.74], [2.94, 15.86, 31.14], [3.08, 18.07, 29.51], [3.01, 15.93, 28.84], [1.42, 17.32, 27.65], [0.95, 19.45, 45.19], [2.84, 0.05, 44.16], [2.84, 18.28, 43.62], [2.84, 0.03, 41.94], [0.94, 1.19, 41.4], [0.94, 19.37, 40.37], [0.94, 1.15, 39.01], [0.94, 19.36, 38.0], [2.84, 0.03, 37.47], [0.94, 19.35, 35.75], [2.84, 0.02, 35.22], [2.84, 18.23, 34.2], [2.9, 20.47, 32.81], [0.97, 1.11, 31.89], [1.09, 19.28, 31.25], [0.97, 1.11, 29.74], [1.12, 19.38, 29.0], [3.01, 0.0, 28.38], [2.84, 2.38, 45.19], [0.95, 3.46, 44.16], [0.95, 1.21, 43.62], [0.94, 3.44, 41.94], [2.84, 4.6, 41.4], [2.84, 2.3, 40.37], [2.84, 4.57, 39.01], [2.84, 2.29, 38.0], [0.94, 3.44, 37.47], [2.84, 2.28, 35.75], [0.94, 3.44, 35.22], [0.94, 1.16, 34.2], [0.93, 3.43, 32.83], [2.74, 4.54, 31.76], [2.85, 2.31, 31.33], [2.67, 4.49, 29.34], [2.79, 2.14, 29.15], [0.59, 2.59, 27.67], [0.95, 5.8, 45.19], [2.84, 6.87, 44.16], [2.84, 4.63, 43.62], [2.84, 6.86, 41.94], [0.94, 8.02, 41.4], [0.94, 5.71, 40.37], [0.94, 7.98, 39.01], [0.94, 5.7, 38.0], [2.84, 6.85, 37.47], [0.94, 5.7, 35.75], [2.84, 6.85, 35.22], [2.84, 4.57, 34.2], [2.75, 6.76, 32.78], [0.81, 7.89, 31.74], [0.84, 5.62, 31.14], [0.71, 7.83, 29.51], [0.78, 5.69, 28.84], [2.37, 7.08, 27.65], [2.84, 9.21, 45.19], [0.95, 10.29, 44.16], [0.95, 8.04, 43.62], [0.94, 10.27, 41.94], [2.84, 11.43, 41.4], [2.84, 9.12, 40.37], [2.84, 11.39, 39.01], [2.84, 9.12, 38.0], [0.94, 10.27, 37.47], [2.84, 9.11, 35.75], [0.94, 10.26, 35.22], [0.94, 7.99, 34.2], [0.88, 10.23, 32.81], [2.81, 11.35, 31.89], [2.7, 9.04, 31.25], [2.81, 11.35, 29.74], [2.67, 9.13, 29.0], [0.77, 10.24, 28.38], [0.95, 12.62, 45.19], [2.84, 13.7, 44.16], [2.84, 11.46, 43.62], [2.84, 13.69, 41.94], [0.94, 14.84, 41.4], [0.94, 12.54, 40.37], [0.94, 14.81, 39.01], [0.94, 12.53, 38.0], [2.84, 13.68, 37.47], [0.94, 12.52, 35.75], [2.84, 13.68, 35.22], [2.84, 11.4, 34.2], [2.85, 13.67, 32.83], [1.04, 14.78, 31.76], [0.93, 12.55, 31.33], [1.12, 14.73, 29.34], [0.99, 12.38, 29.15], [3.2, 12.83, 27.67]], "relaxed_positions_A": [[3.78, 0.95, 6.65], [3.78, 2.56, 7.5], [1.89, 3.06, 7.28], [3.78, 4.52, 8.05], [1.88, 4.89, 8.07], [3.78, 1.63, 9.01], [1.89, 4.5, 10.11], [0.0, 1.14, 10.91], [1.89, 1.54, 11.03], [3.79, 3.02, 11.59], [1.89, 3.39, 11.73], [3.79, 0.11, 12.47], [1.89, 3.05, 13.64], [1.89, 4.9, 14.37], [1.89, 0.14, 14.52], [3.79, 1.62, 15.11], [1.89, 1.99, 15.25], [1.89, 3.83, 15.99], [1.89, 1.65, 17.16], [1.89, 3.5, 17.89], [3.79, 3.86, 18.04], [3.79, 0.22, 18.62], [1.89, 0.59, 18.77], [1.89, 2.43, 19.5], [1.89, 0.25, 20.67], [1.89, 2.1, 21.41], [0.03, 2.46, 21.54], [1.93, 3.94, 22.13], [0.03, 4.33, 22.25], [1.93, 1.0, 23.04], [0.14, 3.94, 24.17], [1.89, 0.64, 25.02], [0.08, 1.07, 25.13], [2.06, 2.52, 25.73], [0.16, 3.03, 25.75], [0.22, 4.78, 26.52], [1.89, 6.07, 6.65], [1.89, 7.68, 7.5], [3.78, 8.18, 7.28], [1.89, 9.64, 8.05], [3.78, 10.01, 8.07], [1.89, 6.75, 9.01], [3.78, 9.62, 10.11], [1.9, 6.26, 10.91], [0.0, 6.66, 11.03], [1.89, 8.14, 11.59], [3.79, 8.51, 11.73], [1.89, 5.23, 12.47], [3.79, 8.17, 13.64], [3.79, 10.02, 14.37], [3.79, 5.26, 14.52], [1.89, 6.74, 15.11], [3.79, 7.11, 15.25], [3.79, 8.95, 15.99], [3.79, 6.77, 17.16], [3.79, 8.62, 17.89], [1.89, 8.99, 18.04], [1.89, 5.34, 18.62], [3.79, 5.71, 18.77], [3.79, 7.55, 19.5], [3.79, 5.38, 20.67], [3.79, 7.22, 21.41], [1.91, 7.59, 21.54], [0.01, 9.06, 22.13], [1.9, 9.45, 22.26], [0.09, 6.13, 22.99], [1.94, 9.04, 24.16], [0.22, 5.82, 24.95], [2.09, 6.16, 24.96], [0.22, 7.61, 25.74], [2.1, 8.05, 25.69], [2.15, 9.67, 26.51], [3.78, 11.19, 6.65], [3.78, 12.8, 7.5], [1.89, 13.3, 7.28], [3.78, 14.76, 8.05], [1.88, 15.13, 8.07], [3.78, 11.87, 9.01], [1.89, 14.74, 10.11], [0.0, 11.38, 10.91], [1.89, 11.78, 11.03], [3.79, 13.26, 11.59], [1.89, 13.63, 11.73], [3.79, 10.35, 12.47], [1.89, 13.29, 13.64], [1.89, 15.14, 14.37], [1.89, 10.38, 14.52], [3.79, 11.86, 15.11], [1.89, 12.23, 15.25], [1.89, 14.07, 15.99], [1.89, 11.9, 17.16], [1.89, 13.74, 17.89], [3.79, 14.11, 18.04], [3.79, 10.46, 18.62], [1.89, 10.83, 18.77], [1.89, 12.67, 19.5], [1.89, 10.5, 20.67], [1.89, 12.34, 21.41], [3.76, 12.7, 21.54], [1.85, 14.18, 22.13], [3.75, 14.57, 22.25], [1.86, 11.25, 23.04], [3.64, 14.18, 24.17], [1.9, 10.88, 25.02], [3.7, 11.31, 25.13], [1.73, 12.77, 25.73], [3.62, 13.27, 25.75], [3.56, 15.02, 26.52], [1.89, 16.31, 6.65], [1.89, 17.92, 7.5], [3.78, 18.42, 7.28], [1.89, 19.88, 8.05], [3.78, 20.26, 8.07], [1.89, 16.99, 9.01], [3.78, 19.86, 10.11], [1.9, 16.5, 10.91], [0.0, 16.9, 11.03], [1.89, 18.38, 11.59], [3.79, 18.75, 11.73], [1.89, 15.47, 12.47], [3.79, 18.42, 13.64], [3.79, 20.26, 14.37], [3.79, 15.51, 14.52], [1.89, 16.98, 15.11], [3.79, 17.35, 15.25], [3.79, 19.19, 15.99], [3.79, 17.02, 17.16], [3.79, 18.86, 17.89], [1.89, 19.23, 18.04], [1.89, 15.58, 18.62], [3.79, 15.95, 18.77], [3.79, 17.79, 19.5], [3.79, 15.62, 20.67], [3.79, 17.46, 21.41], [1.88, 17.83, 21.54], [3.77, 19.3, 22.13], [1.89, 19.69, 22.26], [3.69, 16.37, 22.99], [1.84, 19.28, 24.16], [3.57, 16.06, 24.95], [1.7, 16.4, 24.96], [3.57, 17.85, 25.74], [1.69, 18.29, 25.69], [1.63, 19.91, 26.51], [2.84, 16.05, 45.17], [0.95, 17.12, 44.14], [0.95, 14.88, 43.59], [0.95, 17.11, 41.91], [2.84, 18.27, 41.38], [2.84, 15.96, 40.35], [2.84, 18.23, 38.99], [2.84, 15.95, 37.97], [0.95, 17.1, 37.44], [2.84, 15.95, 35.72], [0.95, 17.1, 35.19], [0.95, 14.82, 34.17], [1.03, 17.01, 32.78], [2.98, 18.13, 31.73], [2.95, 15.87, 31.14], [3.08, 18.07, 29.51], [3.01, 15.94, 28.84], [1.43, 17.31, 27.66], [0.95, 19.46, 45.17], [2.84, 0.05, 44.14], [2.84, 18.29, 43.59], [2.84, 0.04, 41.91], [0.95, 1.2, 41.38], [0.95, 19.37, 40.35], [0.95, 1.16, 38.99], [0.95, 19.37, 37.97], [2.84, 0.04, 37.44], [0.94, 19.36, 35.72], [2.84, 0.03, 35.19], [2.84, 18.24, 34.17], [2.9, 20.47, 32.82], [0.98, 1.11, 31.88], [1.09, 19.3, 31.25], [0.97, 1.12, 29.74], [1.11, 19.39, 29.0], [3.01, 0.01, 28.4], [2.84, 2.39, 45.17], [0.95, 3.47, 44.14], [0.95, 1.22, 43.59], [0.95, 3.45, 41.91], [2.84, 4.61, 41.38], [2.84, 2.3, 40.35], [2.84, 4.57, 38.99], [2.84, 2.3, 37.97], [0.95, 3.45, 37.44], [2.84, 2.29, 35.72], [0.95, 3.44, 35.19], [0.95, 1.17, 34.17], [0.93, 3.44, 32.83], [2.74, 4.55, 31.75], [2.85, 2.32, 31.34], [2.66, 4.5, 29.35], [2.78, 2.15, 29.16], [0.58, 2.61, 27.69], [0.95, 5.8, 45.17], [2.84, 6.88, 44.14], [2.84, 4.64, 43.59], [2.84, 6.87, 41.91], [0.95, 8.02, 41.38], [0.95, 5.72, 40.35], [0.95, 7.99, 38.99], [0.95, 5.71, 37.97], [2.84, 6.86, 37.44], [0.94, 5.71, 35.72], [2.84, 6.86, 35.19], [2.84, 4.58, 34.17], [2.76, 6.77, 32.78], [0.81, 7.89, 31.73], [0.84, 5.63, 31.14], [0.7, 7.83, 29.51], [0.77, 5.69, 28.84], [2.35, 7.07, 27.66], [2.84, 9.22, 45.17], [0.95, 10.3, 44.14], [0.95, 8.05, 43.59], [0.95, 10.28, 41.91], [2.84, 11.44, 41.38], [2.84, 9.13, 40.35], [2.84, 11.4, 38.99], [2.84, 9.12, 37.97], [0.95, 10.28, 37.44], [2.84, 9.12, 35.72], [0.95, 10.27, 35.19], [0.95, 7.99, 34.17], [0.89, 10.23, 32.82], [2.81, 11.35, 31.88], [2.69, 9.06, 31.25], [2.81, 11.36, 29.74], [2.67, 9.14, 29.0], [0.77, 10.26, 28.4], [0.95, 12.63, 45.17], [2.84, 13.71, 44.14], [2.84, 11.46, 43.59], [2.84, 13.69, 41.91], [0.95, 14.85, 41.38], [0.95, 12.55, 40.35], [0.95, 14.82, 38.99], [0.95, 12.54, 37.97], [2.84, 13.69, 37.44], [0.94, 12.53, 35.72], [2.84, 13.69, 35.19], [2.84, 11.41, 34.17], [2.85, 13.69, 32.83], [1.04, 14.79, 31.75], [0.93, 12.56, 31.34], [1.12, 14.74, 29.36], [1.0, 12.4, 29.16], [3.21, 12.85, 27.69]], "largest_force_eV_per_A": 0.009}, "run_times": ["structure search with the learned potential PET-MAD and D3 (252 atoms): 667 s on 16 vCPUs (AMD EPYC).", "r²SCAN+rVV10 potentials and edges of a bulk crystal in our DFT code, 2 runs (6 atoms): 7 to 11 s each on 16 vCPUs (AMD EPYC, Intel Xeon).", "HSE06 band edges of a bulk crystal in our DFT code, 2 runs (6 atoms): 8 to 9 s each on 16 vCPUs (AMD EPYC).", "r²SCAN+rVV10 relaxation of a slab in our DFT code, 3 runs (108 to 252 atoms): 118 to 1,343 s each on 16 vCPUs (AMD EPYC).", "r²SCAN+rVV10 single point of a slab in our DFT code (252 atoms): 163 s on 60 vCPUs (AMD EPYC).", "r²SCAN+rVV10 single point of a slab in our DFT code, 2 runs (108 to 144 atoms): 90 to 118 s each on 16 vCPUs (AMD EPYC)."]}